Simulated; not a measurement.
{"formula": "GdBi2O4At", "space_group": "P4/mmm", "property": "Bader charges", "method": {"name": "r²SCAN, with Bader's analysis of the density", "program": "our DFT code", "known_error": "In our tests on over 100 crystals, our DFT code's and VASP's mean charges of an element differed by 0.01 e in the median, and by about 0.3 e at most, in perchlorates, where our DFT code's match a calculation with all the electrons."}, "notes": ["A Bader charge is not an oxidation state: in a salt it's usually smaller, and in an alloy it also counts how the atoms share the space.", "Our own script averages the atoms' charges, and gives any maximum of the density on a bond between two like atoms of a non-metal or metalloid to those atoms.", "The values leave out spin–orbit coupling.", "The remaining notes are on the crystal's structure and ground state.", "Nearly all the compounds of At from which the hull is built are copies of like elements' compounds, so a missing competing phase is likelier than usual.", "Spin–orbit coupling, left out unless a result names it, is strong in At. In our r²SCAN tests it raised four astatides' formation energies by 0.2 eV per At atom, lowered KAtF₄'s by as much, and narrowed the astatides' gaps by up to 0.9 eV.", "The ground state's two gaps alone don't show whether spin–orbit coupling has inverted the bands.", "With spin–orbit coupling a gap in r²SCAN is usually too narrow, unless the bands are inverted, so it needn't be nearer the real one than the gap without.", "r²SCAN can choose the wrong magnetic order, or give one to a crystal that really has none."], "caution": "The crystal's structure or ground state is in some doubt; see the notes after the results.", "structure": {"cell": {"a": 3.95, "c": 9.862}, "sites": [["Gd", "1a", 0, 0, 0], ["Bi", "2h", 0.5, 0.5, 0.2512], ["O", "4i", 0, 0.5, 0.1423], ["At", "1b", 0, 0, 0.5]], "relaxed_in": "r²SCAN", "starting_structure": "a guess, made by putting other elements into another crystal's structure, with its cell estimated from like compounds, by learned potentials and a fit to DFT's volumes"}, "values": {"mean_charges_e": {"Gd": 2.21, "Bi": 1.8, "O": -1.31, "At": -0.58}, "mean_basin_volumes_Å3": {"Gd": 14.1, "Bi": 20.9, "O": 13.8, "At": 43.0}}, "ground_state": {"method": "r²SCAN", "program": "our DFT code", "energy_above_hull_meV_per_atom": 0, "magnetic_order": "antiferromagnetic", "kind_of_order_is_decided_in_this_method": false}, "repeats": [{"of": "Bader's analysis", "report": ["The program critic2 divided VASP's r²SCAN density of our DFT code's structure among the atoms by Bader's method.", "Bader charges, in e, as each element's mean: Gd +2.21, Bi +1.79, O −1.30 and At −0.58."]}], "notes_on_the_results": {"notes": ["The remaining notes are on the crystal's structure and ground state.", "The magnetic order is undecided, since the lowest states are too close to rank with confidence.", "At its size, the gap in r²SCAN is typically 20 to 40% too narrow, by our tests, and can be under half the real one."]}, "run_times": {"this_property": ["Our DFT code, r²SCAN single point with Bader charges (16 atoms, 128 k-points, spin-polarised): 97 s on 4 vCPUs (Intel Xeon)."]}}